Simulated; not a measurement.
{"formula": "GdScZn4", "space_group": "P6/mmm", "property": "magnetic ground state among collinear orders", "method": {"name": "r²SCAN", "program": "dft", "known_error": "On compounds whose moments are Gd's in our tests, it told rightly whether a magnet has a net moment or is an antiferromagnet in 74 of 88, and gave a net moment to 14 of the 68 antiferromagnets. Its competing phases and elements may have used any of our builds. Put on one zero, their energies agreed within 0.13 meV per atom in nine of ten, but about one magnetic run in fifty ended in another state."}, "notes": ["The moments are spins alone, and a site's is that within a sphere whose radius is about 0.4 of its atom's shortest bond.", "The polarisation is averaged over about 0.1 eV.", "r²SCAN can choose the wrong magnetic order in a metal."], "caution": "Some of these results are doubtful; see the notes after them.", "structure": {"cell": {"a": 4.355, "c": 6.874}, "sites": [["Gd", "1a", 0, 0, 0], ["Sc", "1b", 0, 0, 0.5], ["Zn", "4h", "1/3", "2/3", 0.2882]], "relaxed_in": "r²SCAN", "starting_structure": "a guess, made by putting other elements into another crystal's structure, and relaxing or resizing it with learned potentials"}, "values": {"magnetic_order": "ferromagnetic", "kind_of_order_is_decided_in_this_method": true, "net_moment_μB_per_formula_unit": 7.84, "magnetisation_T": 0.81, "site_moments_μB": {"Gd": 7.28, "Sc": 0.08}, "spin_polarisation_at_fermi_level_percent": 9, "list_of_orders": [{"order": "parallel spins", "energy_meV_per_magnetic_atom": 0}, {"order": "spins opposed in none of the Gd–Gd pairs at 4.36 Å and all at 6.87 Å", "energy_meV_per_magnetic_atom": 9.9}, {"order": "spins opposed in 1/3 of the Gd–Gd pairs at 4.36 Å and none at 6.87 Å", "energy_meV_per_magnetic_atom": 22}, {"order": "spins opposed in 2/3 of the Gd–Gd pairs at 4.36 Å and all at 6.87 Å", "energy_meV_per_magnetic_atom": 24}]}, "ground_state": {"method": "r²SCAN", "program": "dft", "energy_above_hull_meV_per_atom": 0}, "notes_on_the_results": {"notes": ["By their coarse meshes of k-points, the list's energies can be several meV off.", "This is the lowest state found from five collinear starts. The list's distances and energies, per Gd, are from rougher runs with fewer k-points, on the structure relaxed from parallel spins. With the two compared states relaxed and with the full k-points, the best other state lies 9.2 meV per Gd higher. The list leaves out further states, from +32 up."]}}